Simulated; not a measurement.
{"property": "segregation of a dopant, solute or vacancy to a planar fault", "host": "GaN", "host_structure": "wurtzite", "fault": "I1 stacking fault on (0 0 0 1)", "guest": "S on a site of N, at a charge of +1", "series": ["Guests on sites of N at the I1 stacking fault on (0 0 0 1) in wurtzite GaN"], "definition": "A segregation energy is that of the cell with the guest at a site, less that with it at the reference, 11.3 Å from the fault's middle. A negative one means that the fault binds the guest. The cell has a uniform background of opposite charge, and no free carriers. The record is for this charge alone, which needn't be the stable one. The fault is polar: in r²SCAN an electron's potential energy steps by −0.092 eV across it, as the height rises towards the cation face. So a positive guest lies 0.092 eV higher anywhere above the fault, until free carriers screen the step. Its energies are shifted to count from the crystal on the other side, with the repeated cell's own field taken out. Every method takes r²SCAN's step, so they agree more than they otherwise would.", "method": "r²SCAN, with plane waves and PAW, in a fixed periodic cell of 216 sites, in which the faults lie 23 Å apart and the guest 11.0 Å from its images. The learned potential PET-MAD, which knows no charge, relaxed 24 starts, with the guest or its neighbours pushed off each site. r²SCAN relaxed every atom, from each ideal site, shaken and without symmetry. The plane waves faded out smoothly about a cutoff of 510 eV, with Gaussian smearing of 0.01 eV, and energies are taken to zero width. The k-mesh was 2×2×1, shifted off Γ. The DFT code's search for lower electronic states ran on each final structure, and included magnetic ones. HSE06 and PBEsol repeated the main sites as single points on r²SCAN's structures, at 480 and 480 eV. The structures were scaled by 1.000 for PBEsol, which brings the pure host to that functional's own volume. There is no spin–orbit coupling, and no vibration or temperature. Neighbours are listed out to 2.37 Å, or to 1.22 times the nearest one's distance if that is more.", "known_errors": "No segregation energy has been checked against a measurement. Wider or longer cells moved ten guests' energies by 0.003 eV (3%) on average, and at most by 0.019. A search with about three times the starts, and harder shakes, changed one of 32 cases drawn at random by over 0.01 eV: an interstitial H, by 0.08. None of those guests had a lone pair.", "segregation_energy_on_the_site_nearest_the_fault's_middle_eV": {"r2SCAN": 0.027, "HSE06": 0.016, "PBEsol": 0.035}, "agreement": "The methods agree on the sign. They span 0.019, or 73% of their mean size.", "lowest_site_near_the_fault": {"height_ang": -1.62, "segregation_energy_eV": {"r2SCAN": -0.021, "HSE06": -0.027, "PBEsol": -0.012}}, "sites": [{"height_ang": 0.98, "segregation_energy_eV": {"r2SCAN": 0.027, "HSE06": 0.016, "PBEsol": 0.035}, "r2SCAN": {"without_the_guest": {"stacking": "cubic", "neighbours_ang": "3 Ga at 1.947, 1 Ga at 1.955", "bader_charge_e": -1.66}, "neighbours_ang": "3 Ga at 2.251, 1 Ga at 2.273", "move_off_the_site_ang": 0.04, "bader_charge_e": -1.05, "gap_on_a_mesh_that_misses_the_band_edges_eV": 2.94}}, {"height_ang": -1.62, "segregation_energy_eV": {"r2SCAN": -0.021, "HSE06": -0.027, "PBEsol": -0.012}, "r2SCAN": {"without_the_guest": {"stacking": "hexagonal", "neighbours_ang": "3 Ga at 1.946, 1 Ga at 1.953", "bader_charge_e": -1.66}, "neighbours_ang": "3 Ga at 2.248, 1 Ga at 2.276", "move_off_the_site_ang": 0.02, "bader_charge_e": -1.05, "gap_on_a_mesh_that_misses_the_band_edges_eV": 2.95}}, {"height_ang": 3.57, "segregation_energy_eV": {"r2SCAN": 0.116}, "r2SCAN": {"without_the_guest": {"stacking": "hexagonal", "neighbours_ang": "3 Ga at 1.946, 1 Ga at 1.953", "bader_charge_e": -1.67}, "neighbours_ang": "3 Ga at 2.251, 1 Ga at 2.262", "move_off_the_site_ang": 0.02, "bader_charge_e": -1.06, "gap_on_a_mesh_that_misses_the_band_edges_eV": 2.92}}, {"height_ang": -4.21, "segregation_energy_eV": {"r2SCAN": 0.0}, "r2SCAN": {"without_the_guest": {"stacking": "hexagonal", "neighbours_ang": "3 Ga at 1.946, 1 Ga at 1.953", "bader_charge_e": -1.67}, "neighbours_ang": "3 Ga at 2.250, 1 Ga at 2.273", "move_off_the_site_ang": 0.03, "bader_charge_e": -1.06, "gap_on_a_mesh_that_misses_the_band_edges_eV": 2.98}}, {"height_ang": -9.39, "segregation_energy_eV": {"r2SCAN": 0.0}, "r2SCAN": {"without_the_guest": {"stacking": "hexagonal", "neighbours_ang": "3 Ga at 1.946, 1 Ga at 1.953", "bader_charge_e": -1.67}, "neighbours_ang": "3 Ga at 2.250, 1 Ga at 2.273", "move_off_the_site_ang": 0.03, "bader_charge_e": -1.06, "gap_on_a_mesh_that_misses_the_band_edges_eV": 3.01}}, {"height_ang": 11.35, "role": "the reference", "stands_at_eV": 0.092, "r2SCAN": {"without_the_guest": {"stacking": "hexagonal", "neighbours_ang": "3 Ga at 1.946, 1 Ga at 1.953", "bader_charge_e": -1.67}, "neighbours_ang": "3 Ga at 2.250, 1 Ga at 2.273", "move_off_the_site_ang": 0.03, "bader_charge_e": -1.06, "gap_on_a_mesh_that_misses_the_band_edges_eV": 2.99}}], "clean_fault_r2SCAN": {"energy_mJ_per_m2": 25.0, "expansion_along_the_normal_ang": 0.005, "volume_for_each_site_ang3": 11.38}, "perfect_crystal_r2SCAN": {"space_group": "P6_3mc (186)", "unstrained_cell_to_which_the_indices_refer": {"a_ang": 3.184, "b_ang": 3.184, "c_ang": 5.184, "alpha": 90.0, "beta": 90.0, "gamma": 120.0}, "bulk_modulus_at_fixed_shape_and_sites_GPa": 197, "unstrained_gap_eV": 2.37}, "structures_r2SCAN": {"about": "The atoms are those nearest the guest, in Å from it, with z along the fault's normal.", "cell_ang": [[9.551, -5.514, 0.0], [0.0, 11.029, 0.0], [-1.592, 0.919, 23.334]], "at_a_height_of_0.98_ang": ["S 0.000 0.000 0.000", "Ga 0.000 -2.113 0.776", "Ga 1.830 1.056 0.776", "Ga -1.830 1.056 0.776", "Ga 0.000 0.000 -2.273", "N 1.626 -0.939 -2.614", "N 0.000 1.878 -2.614", "N -1.626 -0.939 -2.614", "N 1.619 2.803 0.032", "N 3.237 0.000 0.032", "N -1.618 -2.803 0.032", "N 1.618 -2.803 0.032", "N -3.237 0.000 0.032", "N -1.619 2.803 0.032", "N 0.000 -1.869 2.674", "N 1.619 0.935 2.675", "N -1.619 0.935 2.674", "Ga 0.000 0.000 3.266"], "at_the_reference": ["S 0.000 0.000 0.000", "Ga -1.830 1.057 0.773", "Ga 0.000 -2.113 0.773", "Ga 1.830 1.057 0.773", "Ga 0.000 0.000 -2.273", "N 0.000 -1.876 -2.624", "N 1.625 0.938 -2.624", "N -1.625 0.938 -2.624", "N 1.622 2.800 0.026", "N 3.236 0.005 0.026", "N -1.614 -2.805 0.026", "N 1.614 -2.805 0.026", "N -3.236 0.005 0.026", "N -1.622 2.800 0.026", "N -1.619 0.935 2.670", "N 1.619 0.935 2.670", "N 0.000 -1.869 2.670", "Ga 0.000 0.000 3.261"]}, "run_times": ["r²SCAN relaxation of the perfect crystal, in the DFT code (4 atoms): 12 s on 8 vCPUs (AMD EPYC).", "r²SCAN relaxation of a fault, with single points of it and of the perfect crystal, in the DFT code, 2 runs (18 to 38 atoms): 34 to 127 s each on 16 vCPUs (AMD EPYC).", "a search of a guest's sites and forms on the learned potential PET-MAD (216 atoms): 119 s on 16 vCPUs (AMD EPYC).", "r²SCAN runs of the wide cell without a guest, in the DFT code, 2 runs (216 atoms): 33 to 105 s each on 16 vCPUs (AMD EPYC, Intel Xeon).", "r²SCAN relaxation and single point of a guest at one site, in the DFT code, 6 runs (216 atoms): 423 to 1,059 s each on 16 vCPUs (AMD EPYC, Intel Xeon).", "HSE06 single points on r²SCAN's structures, in the DFT code (216 atoms): 1,589 s on 32 vCPUs (Intel Xeon).", "PBEsol search for the perfect crystal's volume, in the DFT code (4 atoms): 4 s on 8 vCPUs (AMD EPYC).", "PBEsol single points on r²SCAN's structures, in the DFT code, 3 runs (216 atoms): 275 to 345 s each on 16 vCPUs (AMD EPYC 9755)."]}